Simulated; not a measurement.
{"formula": "FrRbAg2Te2", "space_group": "P-3m1", "property": "effective masses", "method": {"name": "r²SCAN+rVV10 without spin–orbit coupling or phonons, as the bare bands' conductivity masses, averaged over each edge's carriers at 300 K", "program": "The DFT code and BoltzTraP2 26.3.1", "known_error": "In our tests against HSE06 with spin–orbit coupling, r²SCAN's mean masses were 8% off for the electrons of 12 semiconductors and 13% off for the holes of nine, which were mostly too light."}, "notes": ["A carrier's mass is the harmonic mean over directions.", "The distance to the next band is the least at one k-point, among the states within 0.1 eV of the edge.", "Spin–orbit coupling on its heavy atoms can change the masses markedly.", "Spin–orbit coupling splits a degenerate valence top, and can make the holes' density-of-states mass lighter.", "The remaining notes are on the crystal's structure and ground state.", "Nearly all the compounds of Fr from which the hull is built are copies of like elements' compounds, so a missing competing phase is likelier than usual.", "r²SCAN+rVV10 puts Cu's and Ag's filled d levels too high, so such a compound's gap is typically 0.6 to 1.1 eV too narrow, and can close.", "With spin–orbit coupling a gap in r²SCAN+rVV10 is usually too narrow, so it needn't be nearer the real one than the gap without."], "structure": {"cell": {"a": 4.807, "c": 10.685}, "sites": [["Fr", "1a", 0, 0, 0], ["Rb", "1b", 0, 0, 0.5], ["Ag", "2d", "1/3", "2/3", 0.266], ["Te", "2d", "1/3", "2/3", 0.7343]], "relaxed_in": "r²SCAN+rVV10", "starting_structure": "a guess, made by putting other elements into another crystal's structure, with its cell estimated from like compounds, by learned potentials and a fit to DFT's volumes"}, "values": {"electron_mass_mₑ": 0.12, "electron_masses_by_direction_mₑ": {"in the ab plane": 0.088, "along c": 0.35}, "electron_density_of_states_mass_mₑ": 0.13, "effective_density_of_conduction_states_at_300_K_per_cm3": 1.2e+18, "conduction_bottom_at": "Γ", "distance_to_the_next_conduction_band_eV": 0.63, "hole_mass_mₑ": 0.39, "hole_masses_by_direction_mₑ": {"in the ab plane": 0.26, "along c": 6.1}, "hole_density_of_states_mass_mₑ": 1.0, "effective_density_of_valence_states_at_300_K_per_cm3": 2.5e+19, "valence_top_at": "Γ", "distance_to_the_next_valence_band_eV": 0.0}, "ground_state": {"method": "r²SCAN+rVV10", "program": "dft", "energy_above_hull_meV_per_atom": 0, "magnetic_order": "none"}, "notes_on_the_results": {"notes": ["Two bands meet at the valence top, to within 5 meV."]}, "run_times": {"this_property": ["r²SCAN+rVV10 single point with band energies, 3 runs (6 atoms, 144 k-points): from 14 s (bands at 31 k-points) to 16 s (bands at 97 k-points) on 4 vCPUs (AMD EPYC), summing to 45 s.", "r²SCAN+rVV10 single point with band energies, 3 runs (6 atoms, 144 k-points): from 13 s to 19 s (both of those: bands at 320 k-points) on 16 vCPUs, summing to 48 s.", "BoltzTraP2, band interpolation and Boltzmann transport (6 atoms, 5 bands, 323 irreducible k-points): 14 s on 4 vCPUs (AMD EPYC).", "Together these used 17 vCPU-minutes."]}}